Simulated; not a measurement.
{"material": "Fm-3m HoTe(100) on R-3m Ge₄As₂Te₇(0001)", "family": "metals on semiconductors and insulators", "design": {"substrate": "Ge4As2Te7", "film": "HoTe", "fit": 1}, "method": "One abrupt interface between two stoichiometric slabs in vacuum, at 0 K, with the film strained to the substrate. Indices are on the axes of each space group's standard setting. Each crystal was relaxed beforehand in r²SCAN+rVV10 in VASP. The learned potential PET-MAD ranked its faces and endings, and with D3 chose the arrangement, and but for magnetic metals and some other magnets set the film's thinning and inner displacements and each slab's far face, which DFT holds as they are. r²SCAN+rVV10 in our DFT code (PAW, 480 eV, dipole correction) relaxed up to 6 Å on each side of the interface, and the same atoms of each slab alone, for up to three pairs of endings. The values are those of the pair with the highest work of separation less the cost of its two cuts, which is the potential's less what the bare slabs gain in DFT. Band edges are those of the unstrained bulk crystals in HSE06, plus any spin–orbit shift, lined up by the atoms' potentials in each slab's middle, and followed to the interface along any field there. The spin–orbit shifts of Ge₄As₂Te₇ are HSE06's own, on that build. They're how far the whole zone's edges move, against the mean potential, when the coupling is turned on.", "check_against_measurements": {"summary": "The barriers were compared with published measurements on 249 pairs, whatever face was measured and with a pair's two barriers related by its measured gap, and were 0.45 eV off for electrons and 0.53 for holes (root mean square), with the largest misses on wide gaps. Their differences between two substrates under one metal beat predicting none, though for electrons only narrowly without the gaps of over 5 eV, but those between two metals on one substrate didn't: they were 0.44 eV off against 0.38, though 70% of those measured at 0.2 eV or more had the right sign. The works were compared with those of 62 pairs, mostly from liquid drops on ceramics or glass and then raised by 28% (the median by which the solid metals' calculated surface energies exceed their liquids' measured surface tensions), and were 0.76 J/m² too high on average, most of all on nitrides, SiC and diamond, and their differences were worse than predicting none (1.04 against 0.54 J/m²). The dipole is unchecked. Where two metals' barriers were calculated to differ by 0.65 eV or more, the measured difference was typically a third of that, so a ranking of metals is the calculation's, and may not hold in real contacts. The 25 electron barriers that were calculated at 0.6 eV or less, with 1.5 eV or more for holes, were 0.5 eV too low on average. About a fifth of the library was added after this comparison: most of its magnets, ordered alloys and semimetals, every crystal of over 24 atoms, and those with Pr, Nd or a noble gas. Eleven electron barriers with those metals, seven of them Cr's, were then 0.77 eV off, or 0.43 without Cr on BN, which was 2.2 eV too low. Three more were stopped unfinished.", "properties": {"electron barrier": {"bar": "missed, with an error in a change of substrate of 0.63 eV, against a bar of 0.40 and 1.31 for predicting no change", "least_change_taken_as_resolved": "0.65 eV"}, "hole barrier": {"bar": "missed, with an error in a change of substrate of 0.80 eV, against a bar of 0.40 and 1.71 for predicting no change", "least_change_taken_as_resolved": "0.8 eV"}}, "failed": {"a barrier's change between two metals on one substrate": "an error of 0.44 eV, against a bar of 0.40 and 0.38 for predicting no change", "work of separation": "an error in a change of 1.04 J/m², against a bar of 0.45 and 0.54 for predicting no change"}}, "known_limit": "Against measurements of liquid metals on crystals with a gap, this method's works of separation did worse than predicting no change. They are those of ideal, clean faces, and can be many times the measured ones, above all on diamond, SiC and nitrides. Where our DFT code holds a lanthanide's 4f shell in the core, it uses pslibrary's PAW files with an added f projector. That projector was set by agreement with VASP, so a repeat in VASP isn't wholly independent. Our DFT code often warns that a k-mesh, which is shifted off Γ, lacks the crystal's symmetry. For 107 bulk crystals with that warning, the HSE06 gaps were within 0.1 eV of VASP's. Its effect on the slabs is untested.", "warnings": ["The 4f electrons of Ho are held in the core, as for a trivalent atom, by pslibrary's PAW files with an added f projector that was set by agreement with VASP.", "Nothing tests how far the two crystals would react in time, or whether this interface could be grown. Other faces, endings or oxygen contents can give very different values."], "caution": "Some of these results are doubtful; see the notes after them.", "substrate": {"formula": "Ge4As2Te7", "space_group": "R-3m", "lattice_lengths_A": [4.142, 4.142, 70.963], "face": "(0001)", "cells_in_the_ending": 1, "outer_planes_before_relaxing": "Te, As at 1.5 Å", "on_the_relaxed_bare_face": "each element's outermost atom lies at a depth of 0.0 Å for Te, 1.5 Å for As and 5.1 Å for Ge", "hse06_gap_eV": 0.12, "r2scan_rvv10_gap_without_spin_orbit_coupling_eV": 0.11, "spin_orbit_coupling_included": true, "bare_ionisation_energy_eV": 4.51, "bare_electron_affinity_eV": 4.39}, "film": {"formula": "HoTe", "space_group": "Fm-3m", "lattice_lengths_A": [6.089, 6.089, 6.089], "face": "(100)", "cells_in_the_ending": 1, "outer_planes_before_relaxing": "HoTe, HoTe at 3.0 Å", "on_the_relaxed_bare_face": "each element's outermost atom lies at a depth of 0.0 Å for Te and 0.8 Å for Ho", "note": "The lattice lengths are the unstrained crystal's, and the bare levels the strained film's.", "bare_work_function_eV": 3.44}, "fit": "5 cells of HoTe(100) on 6 of Ge₄As₂Te₇(0001), with [011] along [1-210], in 89.2 Å² and 118 atoms; the film is strained by +0.0% and −3.8% in the plane and +0.5% along its normal", "values": {"electron_barrier_eV": -0.18, "hole_barrier_eV": 0.3, "work_of_separation_J_per_m2": 0.53, "shortest_distance_across_A": 2.96, "interface_dipole_eV": -0.77}, "standard_errors": {"electron_barrier_eV": 0.2, "hole_barrier_eV": 0.2, "interface_dipole_eV": 0.2}, "definitions": {"electron_barrier_eV": "The substrate's conduction edge less the Fermi level.", "hole_barrier_eV": "The Fermi level less the substrate's valence edge.", "work_of_separation_J_per_m2": "The energy to part the interface into two relaxed slabs, with the film still strained.", "shortest_distance_across_A": "The shortest distance between an atom of the substrate and one of the film.", "interface_dipole_eV": "How far joining raises the film's levels against the substrate's, from where a common vacuum level puts them.", "standard_errors": "Rough allowances for tied endings, a field in a slab, charge in r²SCAN's bands or a semimetal's gap on the k-mesh. They aren't statistical, and leave out the method's own error."}, "search": ["the learned potential PET-MAD, with D3's dispersion, relaxed 32 placings, and has a work of separation of 0.69 J/m² for this one", "Ge₄As₂Te₇ ends, before relaxing and in one cell of its face, in Te, As at 1.5 Å", "HoTe ends, before relaxing and in one cell of its face, in HoTe, HoTe at 3.0 Å", "the potential has no spin, and was given Y in place of Ho"], "other_endings": [], "bonding": "shortest distance across 2.96 Å (Ho–Te, the film's atom first); contacts within 1.17 times their covalent radii and 0.7 Å of both atoms' shortest: Ho–Te 11.2 per nm² at 2.96–3.12 Å", "structure": {"cell_A": [[4.142, 0.0, 0.0], [0.0, 21.524, 0.0], [0.0, 0.0, 48.0]], "symbols": "Te As Te Ge Te Ge Te Ge Te Ge Te As Te Te As Te Ge Te Ge Te Ge Te Ge Te As Te Te As Te Ge Te Ge Te Ge Te Ge Te As Te Te As Te Ge Te Ge Te Ge Te Ge Te As Te Te As Te Ge Te Ge Te Ge Te Ge Te As Te Te As Te Ge Te Ge Te Ge Te Ge Te As Te Ho Te Ho Te Ho Te Ho Te Ho Te Ho Te Ho Te Ho Te Ho Te Ho Te Ho Te Ho Te Ho Te Ho Te Ho Te Ho Te Ho Te Ho Te Ho Te Ho Te", "substrate_atoms": 78, "positions_from_the_learned_potential_A": [[0.0, 0.0, 6.95], [0.0, 2.39, 8.48], [2.08, 1.2, 10.32], [0.0, 0.0, 11.98], [0.0, 2.39, 13.78], [2.07, 1.2, 15.49], [0.0, 0.0, 17.25], [0.0, 2.39, 19.01], [2.07, 1.2, 20.73], [2.07, 3.59, 22.52], [4.14, 2.38, 24.47], [2.07, 1.15, 26.21], [2.07, 3.54, 27.68], [2.07, 3.59, 6.95], [2.07, 5.98, 8.48], [0.0, 4.78, 10.32], [2.07, 3.59, 11.98], [2.07, 5.98, 13.78], [4.14, 4.78, 15.49], [2.07, 3.59, 17.25], [2.07, 5.98, 19.01], [4.14, 4.78, 20.73], [4.14, 7.17, 22.52], [2.07, 6.03, 24.42], [4.13, 4.84, 25.92], [4.14, 7.31, 27.84], [0.0, 7.18, 6.95], [0.0, 9.57, 8.48], [2.08, 8.37, 10.32], [0.0, 7.17, 11.98], [0.0, 9.57, 13.78], [2.07, 8.37, 15.49], [0.0, 7.17, 17.25], [0.0, 9.57, 19.01], [2.07, 8.37, 20.73], [2.07, 10.76, 22.52], [4.14, 9.56, 24.35], [2.07, 8.42, 26.24], [2.08, 11.0, 27.63], [2.07, 10.76, 6.95], [2.07, 13.15, 8.48], [0.0, 11.96, 10.32], [2.07, 10.76, 11.98], [2.07, 13.15, 13.78], [4.14, 11.96, 15.49], [2.07, 10.76, 17.25], [2.07, 13.15, 19.01], [4.14, 11.96, 20.73], [4.14, 14.35, 22.52], [2.07, 13.13, 24.18], [4.11, 11.98, 25.76], [0.0, 14.35, 27.55], [0.0, 14.35, 6.95], [0.0, 16.74, 8.48], [2.08, 15.55, 10.32], [0.0, 14.35, 11.98], [0.0, 16.74, 13.78], [2.07, 15.55, 15.49], [0.0, 14.35, 17.25], [0.0, 16.74, 19.01], [2.07, 15.55, 20.73], [2.07, 17.94, 22.52], [4.14, 16.76, 24.28], [2.06, 15.57, 25.96], [2.07, 17.65, 27.7], [2.07, 17.94, 6.95], [2.07, 20.33, 8.48], [0.0, 19.13, 10.32], [2.07, 17.94, 11.98], [2.07, 20.33, 13.78], [4.14, 19.13, 15.49], [2.07, 17.94, 17.25], [2.07, 20.33, 19.01], [4.14, 19.13, 20.73], [4.14, 21.52, 22.52], [2.06, 20.28, 24.45], [4.13, 19.16, 26.0], [4.14, 21.43, 27.86], [2.07, 14.31, 40.22], [4.14, 16.46, 41.05], [4.14, 16.46, 37.94], [2.07, 14.31, 37.19], [2.08, 14.3, 34.0], [0.01, 16.44, 34.43], [0.0, 16.49, 29.79], [2.08, 14.31, 30.92], [2.07, 10.0, 40.22], [4.14, 12.16, 41.05], [4.14, 12.15, 37.94], [2.07, 10.0, 37.19], [2.08, 10.02, 34.11], [0.01, 12.17, 34.45], [0.0, 12.15, 29.72], [2.07, 10.12, 31.09], [2.07, 5.7, 40.22], [4.14, 7.85, 41.05], [4.14, 7.85, 37.94], [2.07, 5.7, 37.19], [2.08, 5.68, 34.07], [0.01, 7.85, 34.13], [4.14, 7.83, 30.91], [2.07, 5.55, 31.04], [2.07, 1.39, 40.22], [4.14, 3.55, 41.05], [4.14, 3.54, 37.94], [2.07, 1.39, 37.19], [2.08, 1.41, 34.12], [0.0, 3.55, 34.51], [0.0, 3.48, 29.9], [2.07, 1.53, 31.11], [2.07, 18.61, 40.22], [4.14, 20.77, 41.05], [4.14, 20.76, 37.94], [2.07, 18.61, 37.19], [2.08, 18.59, 34.12], [0.01, 20.76, 34.14], [4.14, 20.81, 30.9], [2.07, 18.52, 31.11]], "relaxed_positions_A": [[0.0, 0.0, 6.95], [0.0, 2.39, 8.48], [2.08, 1.2, 10.32], [0.0, 0.0, 11.98], [0.0, 2.39, 13.78], [2.07, 1.2, 15.49], [0.0, 0.0, 17.25], [0.0, 2.39, 19.01], [2.07, 1.2, 20.73], [2.07, 3.59, 22.52], [4.14, 2.36, 24.29], [2.08, 1.25, 26.28], [2.08, 3.62, 27.62], [2.07, 3.59, 6.95], [2.07, 5.98, 8.48], [0.0, 4.78, 10.32], [2.07, 3.59, 11.98], [2.07, 5.98, 13.78], [4.14, 4.78, 15.49], [2.07, 3.59, 17.25], [2.07, 5.98, 19.01], [4.14, 4.78, 20.73], [4.14, 7.17, 22.52], [2.07, 6.01, 24.24], [4.14, 4.85, 25.64], [4.16, 7.4, 27.91], [0.0, 7.18, 6.95], [0.0, 9.57, 8.48], [2.08, 8.37, 10.32], [0.0, 7.17, 11.98], [0.0, 9.57, 13.78], [2.07, 8.37, 15.49], [0.0, 7.17, 17.25], [0.0, 9.57, 19.01], [2.07, 8.37, 20.73], [2.07, 10.76, 22.52], [4.14, 9.53, 24.29], [2.1, 8.45, 26.38], [2.12, 11.12, 27.66], [2.07, 10.76, 6.95], [2.07, 13.15, 8.48], [0.0, 11.96, 10.32], [2.07, 10.76, 11.98], [2.07, 13.15, 13.78], [4.14, 11.96, 15.49], [2.07, 10.76, 17.25], [2.07, 13.15, 19.01], [4.14, 11.96, 20.73], [4.14, 14.35, 22.52], [2.07, 13.12, 24.14], [4.08, 11.99, 25.71], [0.01, 14.41, 27.55], [0.0, 14.35, 6.95], [0.0, 16.74, 8.48], [2.08, 15.55, 10.32], [0.0, 14.35, 11.98], [0.0, 16.74, 13.78], [2.07, 15.55, 15.49], [0.0, 14.35, 17.25], [0.0, 16.74, 19.01], [2.07, 15.55, 20.73], [2.07, 17.94, 22.52], [4.14, 16.76, 24.19], [2.07, 15.63, 25.99], [2.08, 17.7, 27.71], [2.07, 17.94, 6.95], [2.07, 20.33, 8.48], [0.0, 19.13, 10.32], [2.07, 17.94, 11.98], [2.07, 20.33, 13.78], [4.14, 19.13, 15.49], [2.07, 17.94, 17.25], [2.07, 20.33, 19.01], [4.14, 19.13, 20.73], [4.14, 21.52, 22.52], [2.07, 20.32, 24.3], [4.15, 19.27, 25.78], [4.15, 21.6, 27.93], [2.08, 14.34, 40.1], [4.15, 16.49, 40.93], [4.15, 16.49, 37.82], [2.08, 14.34, 37.06], [2.08, 14.33, 33.96], [0.01, 16.47, 34.28], [0.01, 16.57, 29.75], [2.09, 14.38, 30.9], [2.08, 10.03, 40.1], [4.15, 12.19, 40.93], [4.15, 12.18, 37.82], [2.08, 10.03, 37.06], [2.08, 10.02, 34.01], [0.01, 12.19, 34.32], [0.02, 12.2, 29.7], [2.08, 10.14, 31.04], [2.08, 5.73, 40.1], [4.15, 7.88, 40.93], [4.15, 7.88, 37.82], [2.08, 5.73, 37.06], [2.08, 5.74, 33.96], [0.01, 7.87, 34.15], [4.15, 7.86, 30.95], [2.08, 5.56, 30.96], [2.08, 1.42, 40.1], [4.15, 3.58, 40.93], [4.15, 3.57, 37.82], [2.08, 1.42, 37.06], [2.08, 1.45, 34.06], [0.01, 3.6, 34.38], [0.01, 3.44, 29.83], [2.08, 1.57, 31.09], [2.08, 18.64, 40.1], [4.15, 20.8, 40.93], [4.15, 20.79, 37.82], [2.08, 18.64, 37.06], [2.08, 18.63, 34.07], [0.01, 20.81, 34.06], [4.15, 20.9, 30.8], [2.08, 18.59, 31.08]], "largest_force_eV_per_A": 0.068}, "notes_on_the_results": {"warnings": ["Spin–orbit coupling may close or invert Ge₄As₂Te₇'s gap, so its edges may be out by a few tenths of an eV.", "The Fermi level has reached r²SCAN's own conduction band, whose carriers hold it back, so the barriers are less sure. The edges are read just behind the relaxed atoms.", "A negative barrier's size isn't reliable, since the edges were corrected after the charge had settled, and the k-mesh misses the band's extremum. It means that there is little or no barrier, and that the other is about the gap.", "The joined cell has rearranged, moving an atom of Ho in HoTe by 1.2 Å, and another search could end elsewhere.", "In the joined cell, through much of the slab of HoTe, some distances between neighbours have changed by about 0.5 Å beyond any strain, so it may no longer have the structure that is named.", "The comparison with measurements had no search of the whole zone, and took every spin–orbit shift from r²SCAN, so it doesn't test how the edges of Ge₄As₂Te₇ are found here."]}, "run_times": ["structure search with the learned potential PET-MAD and D3 (118 atoms): 206 s on 16 vCPUs (AMD EPYC).", "r²SCAN+rVV10 potentials and edges of a bulk crystal in our DFT code (13 atoms): 8 s on 16 vCPUs (AMD EPYC).", "HSE06 band edges of a bulk crystal in our DFT code (13 atoms): 43 s on 16 vCPUs (AMD EPYC).", "r²SCAN+rVV10 relaxation of a slab in our DFT code, 3 runs (40 to 118 atoms): 80 to 876 s each on 16 vCPUs (Intel Xeon).", "r²SCAN+rVV10 single point of a slab in our DFT code, 3 runs (40 to 118 atoms): 46 to 504 s each on 16 vCPUs (Intel Xeon).", "HSE06 band edges of Ge₄As₂Te₇, at listed points and over the zone, in our DFT code (13 atoms): 103 s on 16 vCPUs (AMD EPYC).", "HSE06 band edges of Ge₄As₂Te₇ over the zone, without and with spin–orbit coupling, each started from r²SCAN, in our DFT code (13 atoms): 436 s on 16 vCPUs (Intel Xeon)."]}